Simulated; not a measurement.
{"property": "how strain changes a point defect's energies", "host": "monoclinic ZrO2", "formula": "ZrO2", "defect": "F on a site of O paired with Sr on a site of Zr", "symbol": "F_O–Sr_Zr", "method": "Plane-wave PAW DFT, in a supercell of 144 sites with one k-point away from Γ, Gaussian smearing of 0.01 eV and no symmetry, at 0 K and without vibrations, dispersion or spin–orbit coupling. Each charge starts from its own lowest site, structure and spin, which a search of many sites, rebonded shapes and random moves had found in r²SCAN and HSE06, without strain and with an older build. HSE06 relaxed the atoms to 0.005 eV/Å without strain, and to 0.01 at each strain of the series. DD-r²SCAN and r²SCAN each moved the atoms again, without strain. Each method has its own lattice and elastic constants, and its cutoff's middle is 510 eV in HSE06, 570 eV in DD-r²SCAN and 570 eV in r²SCAN. DD-r²SCAN is a dielectric-dependent global hybrid on r²SCAN, whose 20.6% of exact exchange is the inverse of r²SCAN's optical permittivity. Each relaxed cell was searched for lower electronic states. A strained one starts from the unstrained structure and magnetic order, so another form may come lower under strain. Dipoles come from the stress less the perfect supercell's, averaged over the defect's own symmetry. Charged formation energies have Kumagai and Oba's correction, with r²SCAN's static permittivity and its slope in the strain. Their dipoles take the band edge's own slope, in place of the program's estimated offset.", "known_error": "Against measurements, and as a share of their mean size, HSE06 missed the volumes of 12 dopants in Si, Ge, GaAs and diamond by 20% on average, the pressure shifts of 16 levels in Si, Ge, GaAs and InP by 19%, and the traceless dipoles of 6 defects in Si and diamond by 26%, with every clear sign right. Most of those levels' shifts are largely the band's own. No other host was checked, and so no oxide or nitride.", "definitions": "Strain and stress are positive in tension. The conventional cell's a lies along x and its b in the plane of x and y, and tensors are listed as xx, yy, zz, yz, xz and xy. The elastic dipole is minus the formation energy's slope in the strain, with the atoms' chemical potentials fixed. The relaxation volume is that energy's slope in the pressure, where 1 Å³ is 6.24 meV/GPa. It's the crystal's change of volume at a fixed number of sites. An atom's listed neighbours are only its nearest, and may leave out bonds that are over about a tenth longer. A charged defect's values depend on where its electrons go, and have the Fermi level tied to the valence band's top unless they name the conduction band. Where a strain splits either edge, dipoles and slopes take its mean, while the series takes the highest valence state and the lowest conduction one. Under biaxial strain the crystal is a film on the named plane with a free face, and under uniaxial stress a bar along the named direction with free sides, both by linear elasticity. The values hold only for the printed form and its copies under the host's symmetry. Any form on an unlike site or along an unlike bond wasn't strained, though it can lie close in energy and have slopes of the other sign.", "notes": ["By the search it can also take the charge +1 and +2, at which it wasn't strained.", "At a biaxial strain of -2% in HSE06, the charge -1 may have changed its form, as an atom moved 0.32 Å."], "host_crystal": {"space_group": "P2_1/c", "a_b_c_Å": {"HSE06": [5.15, 5.197, 5.323], "DD-r²SCAN": [5.135, 5.199, 5.305], "r²SCAN": [5.153, 5.225, 5.33]}, "β_in_HSE06_degrees": 99.6, "volume_per_atom_Å3": {"HSE06": 11.71, "DD-r²SCAN": 11.65, "r²SCAN": 11.8}, "bulk_modulus_GPa": {"HSE06": 203, "DD-r²SCAN": 185, "r²SCAN": 176}, "elastic_constants_in_HSE06_GPa": {"C11": 344, "C12": 177, "C13": 107, "C15": 45, "C22": 393, "C23": 170, "C25": -6, "C33": 293, "C35": 1, "C44": 87, "C46": -10, "C55": 92, "C66": 130}, "band_gap_eV": {"HSE06": 5.3, "DD-r²SCAN": 6.02, "r²SCAN": 4.15}, "gap_under_pressure_meV_per_GPa": {"HSE06": -3.6, "DD-r²SCAN": 1.9, "r²SCAN": 0.8}, "dipole_to_add_per_unit_charge_for_the_conduction_band_in_HSE06_eV": [0.1, 3.7, -3.5, 0.0, -2.1, 0.0]}, "states": [{"charge": -1, "net_spin_μB": 0, "structure_in_HSE06": {"point_group_within_0.1_Å": "1", "in_words": "One Sr has 6 O at 2.27 to 2.45 Å and 1 F at 2.30 Å, and lies on a site of Zr, which in the perfect crystal has 7 neighbours at a mean 2.15 Å. One F has 2 Zr at 2.08 to 2.22 Å, 1 Sr at 2.30 Å and 1 O at 2.44 Å, and lies 0.18 Å from a site of O, which in the perfect crystal has 3 neighbours at a mean 2.08 Å.", "nearest_atoms_Å": ["Sr 0.64 0.90 -0.35", "F -0.65 -0.87 0.38", "Zr -2.43 -1.90 0.05", "Zr 0.21 -1.44 2.34", "O -1.36 1.91 -0.73", "O 1.43 2.42 1.21", "O 1.89 2.47 -1.65", "O -0.22 0.04 -2.43", "O 2.33 -0.43 -1.47", "O 1.77 -0.37 1.41", "O -1.56 -2.51 1.95"]}, "Bader_charges_and_volumes_in_HSE06": "Sr +1.60 e and 14.1 Å³; F -0.81 e and 11.8 Å³; the perfect host's O -1.36 e and 12.7 Å³; the perfect host's Zr +2.73 e and 9.8 Å³", "elastic_dipole_eV": {"HSE06": [21.0, 16.4, 12.8, -0.6, 2.8, 3.2], "DD-r²SCAN": [21.1, 16.5, 12.8, -0.5, 3.1, 3.2], "r²SCAN": [20.2, 15.7, 12.2, -0.5, 3.0, 3.0]}, "relaxation_volume_Å3": {"HSE06": 12.6, "DD-r²SCAN": 13.4, "r²SCAN": 13.6}, "relaxation_volume_with_the_Fermi_level_at_the_conduction_band_Å3": {"HSE06": 13.2, "DD-r²SCAN": 13.1, "r²SCAN": 13.4}, "slopes_of_the_formation_energy": {"meV_per_%_of_biaxial_strain": {"(0 0 1)": {"HSE06": -241, "DD-r²SCAN": -236, "r²SCAN": -224}}, "meV_per_%_of_strain_under_uniaxial_stress": {"[1 0 0]": {"HSE06": -113, "DD-r²SCAN": -118, "r²SCAN": -112}}}}], "agreement_of_the_methods": "Each of the defect's volumes and slopes has 3 methods. Of the 4 that aren't close to zero, they agree on every sign, and their range is a median 6% of the largest size.", "series_in_HSE06": {"hydrostatic_pressure": {"volume_change_%": [-1.5, 0.0, 1.5], "pressure_GPa": [2.91, 0.0, -3.05], "band_gap_eV": [5.294, 5.296, 5.311], "charge_-1": {"change_in_formation_energy_meV": [239, 0, -241], "mean_distance_from_Sr_to_its_6_nearest_O_Å": [2.366, 2.377, 2.391], "mean_distance_from_F_to_its_2_nearest_Zr_Å": [2.147, 2.15, 2.158]}}, "biaxial_strain_on_(0 0 1)": {"strain_%": [-2.0, -1.0, 0.0, 1.0, 2.0], "stress_GPa": [-8.19, -4.09, 0.0, 3.97, 7.74], "volume_change_per_unit_strain": 1.05, "band_gap_eV": [5.553, 5.396, 5.296, 5.226, 5.17], "rise_of_the_valence_top_beyond_its_mean_slope_meV": [-42, -12, 0, -10, -36], "charge_-1": {"change_in_formation_energy_meV": [460, 246, 0, -234, -456], "mean_distance_from_Sr_to_its_6_nearest_O_Å": [2.366, 2.368, 2.377, 2.387, 2.397], "mean_distance_from_F_to_its_2_nearest_Zr_Å": [2.14, 2.144, 2.15, 2.157, 2.162]}}, "uniaxial_stress_along_[1 0 0]": {"strain_%": [-1.0, 0.0, 1.0], "stress_GPa": [-2.3, 0.0, 2.43], "volume_change_per_unit_strain": 0.47, "band_gap_eV": [5.296, 5.296, 5.285], "charge_-1": {"change_in_formation_energy_meV": [109, 0, -117], "mean_distance_from_Sr_to_its_6_nearest_O_Å": [2.375, 2.377, 2.381], "mean_distance_from_F_to_its_2_nearest_Zr_Å": [2.151, 2.15, 2.151]}}}, "run_times": ["HSE06 relaxation and search for lower states of the perfect supercell, in the DFT code (144 atoms): 37 s on one H200.", "HSE06 relaxation and search for lower states, in the DFT code (144 atoms): 42 s on one H100.", "HSE06 relaxations and searches for lower states under strain of the perfect supercell, in the DFT code, 2 runs (144 atoms): 54 to 107 s each on one H100.", "HSE06 relaxations and searches for lower states under strain of the perfect supercell, in the DFT code (144 atoms): 51 s on one H200.", "HSE06 relaxations and searches for lower states under strain, in the DFT code (144 atoms): 218 s on one H100.", "DD-r²SCAN relaxation and search for lower states of the perfect supercell, in the DFT code (144 atoms): 49 s on one H200.", "DD-r²SCAN relaxation and search for lower states, in the DFT code (144 atoms): 45 s on one H100.", "r²SCAN relaxation and search for lower states of the perfect supercell, in the DFT code (144 atoms): 147 s on 8 vCPUs (AMD EPYC).", "r²SCAN relaxation and search for lower states, in the DFT code (144 atoms): 267 s on 8 vCPUs (AMD EPYC 9755)."]}